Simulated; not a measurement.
{"series": "Ru clusters on Si(100)-(2×1), with one Cl on each dimer atom", "what_changes": "the number of atoms", "about": "These values are gathered from the members' own records, and the series may have further members that aren't given here. A pair of members is compared in the methods that have both. The methods disagree on it if two put it in opposite orders, each by more than any stated margin, and it's otherwise too close to tell if one is within that margin. Signs are counted likewise. A percentage is null where the mean size is within the margin. Agreement between methods doesn't show that they're right.", "quantities": [{"quantity": "energy per atom over the bulk metal, in eV", "methods_and_checks": ["Slab DFT in our DFT code, on the lowest flat and heaped clusters that a search with learned potentials and DFT found. Each semilocal method relaxed those, and any hybrid's or VASP's values are single points. A positive binding is a gain. One that breaks or much stretches a bond of the slab counts as reacted, and is used only where no other was found, or where most clusters react. A cluster is heaped if an atom sits on top of others, or stands over 1.2 Å above one and clearly further from the slab, so an upright one counts. Any other is called flat, and can be tilted, puckered or even three-dimensional. Either may be a saddle. This method missed our own marks against measurements. In r²SCAN+rVV10, dimers' binding on metals had a median error of 47% (0.09 eV; always guessing the measured median gives 34%), too strong in 6 of 14, with the right sign in 10 of 11 changes over 0.1 eV. Lone atoms' binding, nearly all on metals, had a median error of 26% (0.53 eV; always guessing the measured median gives 15%), too strong in 21 of 26, with the right sign in 48 of 62 changes over 0.1 eV. Whether the flat cluster of six is the lower gave the observed wetting in 50 of 59 pairs, and wrongly said 'wets' in 9 and 'does not wet' in 0, while guessing that metals alone are wetted gets 50. No nitride, silica or passivated face was among these. The search can miss a form's lowest cluster, and the slab, its mesh or a sheet's cell can be too small. A search of twice the effort from another seed, on 25 random pairs whose surface mostly stays intact, ended over 0.1 eV lower for 8 of 129 structures and as much higher for 1 (by at most 1.2 eV, or 11% of that one's binding against free atoms). It found 6 forms that the first hadn't, and missed 3. With a denser mesh (and a metal one layer thicker) or a wider sheet, the binding per atom of 12 clusters of four against free atoms moved by at most 0.09 eV (2%). Heaped less flat moved by at most 0.11 eV (10% of its mean size), but for one case whose new search missed the lowest heap, by 2.0 eV."], "members": [{"member": "2 atoms", "note": "The cluster that the energies use lies wholly beneath the slab's top layer, so they say nothing of how the metal binds to this surface or wets it. The surface reacts, and a lower structure may well have been missed.", "r²SCAN+rVV10": 1.2, "PBEsol": 0.92, "rev-vdW-DF2": 1.25}, {"member": "3 atoms", "note": "The surface reacts, and a lower structure may well have been missed.", "r²SCAN+rVV10": 1.04, "PBEsol": 0.79, "rev-vdW-DF2": 1.09}], "agreement": {"margin": 0.04, "all methods": {"on_each_member's_sign": {"agree": 2, "disagree": 0}, "on_each_pair's_order": {"agree": 1, "disagree": 0}}, "PBEsol against r²SCAN+rVV10": {"on_each_member's_sign": {"agree": 2, "disagree": 0}, "on_each_pair's_order": {"agree": 1, "disagree": 0}, "mean_difference": -0.265, "mean_absolute_difference_as_percent_of_the_mean_size": 23.7, "mean_absolute_difference_in_changes_between_members_as_percent_of_their_mean_size": 18.7}, "rev-vdW-DF2 against r²SCAN+rVV10": {"on_each_member's_sign": {"agree": 2, "disagree": 0}, "on_each_pair's_order": {"agree": 1, "disagree": 0}, "mean_difference": 0.05, "mean_absolute_difference_as_percent_of_the_mean_size": 4.5, "mean_absolute_difference_in_changes_between_members_as_percent_of_their_mean_size": 0.0}}}]}